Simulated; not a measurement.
{"subject": "Segregation of S to the Σ5 (210)[001] symmetric tilt boundary of Ir (fcc)", "series": ["Guests at the Σ5 (210)[001] symmetric tilt boundary of Ir (fcc), in which the guest changes", "S at the grain boundaries of Ir (fcc), in which the boundary changes", "S at the Σ5 (210)[001] symmetric tilt boundary of fcc metals, in which the host changes"], "method": "Plane-wave PAW r²SCAN, at a cutoff of 570 eV, with no spin–orbit coupling, zero-point energy or entropy. The periodic cell has 150 sites and one guest for every 0.83 nm² of the boundary, 8.6 Å from its images. Its size is fixed, and its second boundary, whose atoms are held, is 13.3 Å away. The learned potential PET-MAD proposed forms at the boundary from 62 starts. r²SCAN relaxed 7 of those forms, mostly the likeliest to be lowest. The perfect crystal, in a cell of 108 sites, was searched likewise. The starts had the guest both on sites and in holes, and an atom that it replaces goes to the perfect crystal. The boundary has more symmetry than the whole cell, so some of the forms that were relaxed may be near copies. Only the lowest of any that match is listed. A guest beside a vacancy wasn't tried, and a large one may lie lower there. Relaxations ran to 0.015 eV/Å, looser than the program's default, on 5 k-points with a Gaussian smearing of 0.25 eV. Each energy is a single point on 25 k-points, at a smearing of 0.15 eV, with a search for lower electronic states, extrapolated to no smearing. In those the program solves a few k-points and interpolates to the rest, which isn't its default, and the search's trials take a coarser mesh. The other cells' meshes are about as dense. The other methods are such single points on r²SCAN's lowest structures, scaled to their own volume of Ir: PBEsol (330 eV, lengths × 0.9959) and RPBE (330 eV, lengths × 1.011). Neighbours are an element's atoms up to 1.25 times as far as its nearest. A segregation energy is a form's energy less that of the guest's lowest form in the perfect crystal, so a negative one means that the boundary binds it. Whether the guest would dissolve or precipitate isn't tested.", "known_errors": "In our tests on 14 cases in metals, twice the area moved the lowest segregation energy by 0.04 eV on average (6% of the mean size, and at most 0.20 eV), and the change in the work of separation by 0.05 eV on average (5% of the mean size, and at most 0.39 eV). Harder searches on other potentials found a form over 0.05 eV lower, in the bulk or at the boundary, in none of 40 random cases, and on the faces in 1 of 40.", "lab_check": "This sort missed its lab check, of segregation energies in metals. Differences between guests' enthalpies in one metal were off by 0.43 eV, or 139% of their measured size. The median of three of our higher-energy boundaries stood for a polycrystal. Ours is the lowest site's energy at 0 K, while a measurement is made hot, and averages over many sites.", "clean_boundary": {"method": "r²SCAN", "crystal": "fcc", "sigma": 5, "disorientation_deg": 36.87, "energy_J_m2": 1.634, "excess_volume_A": 0.4, "work_of_separation_J_m2": 5.07, "roomiest_hole_radius_A": 2.25, "roomiest_hole_radius_in_the_bulk_A": 1.92, "repeat_in_coincidence_cells": 1, "found_by": "A search of 5,099 trials on interatomic potentials, ranked by the learned PET-MAD, varied the grains' slide, the boundary's number of atoms and its repeat, at the crystal's composition. r²SCAN relaxed the lowest candidates, and this is the lowest of those that ended soundly, or the simplest that ties with it."}, "in_the_perfect_crystal": [{"form": "in place of Ir", "r²SCAN": {"site_without_the_guest": {"neighbours": "12 Ir at a mean 2.72 Å", "Voronoi_volume_A3": 14.2}, "guest_off_that_site_A": 0.62, "guest_to_neighbours_A": {"Ir": [2.34, 2.34, 2.34, 2.35, 2.83, 2.83, 2.83, 2.83]}, "guest_Voronoi_volume_A3": 14.2, "largest_move_of_the_host_A": 0.05, "guest_Bader_charge_e": -0.19}}], "at_the_boundary": [{"form": "in place of Ir, 0.9 Å from the plane", "r²SCAN": {"site_without_the_guest": {"neighbours": "10 Ir at a mean 2.69 Å", "Voronoi_volume_A3": 15.0}, "guest_off_that_site_A": 1.03, "guest_to_neighbours_A": {"Ir": [2.21, 2.22, 2.31, 2.31]}, "guest_Voronoi_volume_A3": 15.5, "largest_move_of_the_host_A": 0.44, "guest_Bader_charge_e": -0.23, "segregation_energy_eV": -2.0}}, {"form": "in place of Ir, 0.6 Å from the plane", "r²SCAN": {"site_without_the_guest": {"neighbours": "11 Ir at a mean 2.74 Å", "Voronoi_volume_A3": 15.5}, "guest_off_that_site_A": 1.28, "guest_to_neighbours_A": {"Ir": [2.32, 2.33, 2.33, 2.39, 2.81, 2.81]}, "guest_Voronoi_volume_A3": 15.9, "largest_move_of_the_host_A": 0.2, "guest_Bader_charge_e": -0.24, "segregation_energy_eV": -1.52}}, {"form": "interstitial, on the plane", "r²SCAN": {"nearest_site_of_the_clean_cell_A": 1.56, "guest_to_neighbours_A": {"Ir": [2.15, 2.22, 2.22, 2.3, 2.31]}, "guest_Voronoi_volume_A3": 13.3, "largest_move_of_the_host_A": 0.65, "guest_Bader_charge_e": -0.26, "segregation_energy_eV": -1.52}}, {"form": "interstitial, on the plane", "r²SCAN": {"nearest_site_of_the_clean_cell_A": 1.92, "guest_to_neighbours_A": {"Ir": [2.21, 2.21, 2.25, 2.26, 2.28, 2.29]}, "guest_Voronoi_volume_A3": 12.0, "largest_move_of_the_host_A": 0.34, "guest_Bader_charge_e": -0.27, "segregation_energy_eV": -1.5}}, {"form": "in place of Ir, on the plane (the roomiest site)", "r²SCAN": {"site_without_the_guest": {"neighbours": "12 Ir at a mean 2.85 Å", "Voronoi_volume_A3": 16.9}, "guest_off_that_site_A": 0.87, "guest_to_neighbours_A": {"Ir": [2.34, 2.34, 2.36, 2.37]}, "guest_Voronoi_volume_A3": 17.1, "largest_move_of_the_host_A": 0.1, "guest_Bader_charge_e": -0.24, "segregation_energy_eV": -1.46}}, {"form": "in place of Ir, 3.6 Å from the plane (the tightest site)", "r²SCAN": {"site_without_the_guest": {"neighbours": "12 Ir at a mean 2.72 Å", "Voronoi_volume_A3": 14.2}, "guest_off_that_site_A": 0.57, "guest_to_neighbours_A": {"Ir": [2.33, 2.34, 2.34, 2.38, 2.78, 2.78, 2.89, 2.9]}, "guest_Voronoi_volume_A3": 14.1, "largest_move_of_the_host_A": 0.18, "guest_Bader_charge_e": -0.22, "segregation_energy_eV": -0.27}}], "lowest_form": {"segregation_energy_eV": {"r²SCAN": -2.0, "PBEsol": -1.91, "RPBE": -1.79}, "agreement": "The methods agree on the sign. In r²SCAN, PBEsol and RPBE the boundary binds the guest. They span 0.21 eV, or 10% of the largest."}, "cohesion": {"method": "The cell is parted at the weakest cut that was found for the clean boundary (others may be as weak) by 13 Å of vacuum, with a dipole correction, and relaxed. The change in the work of separation is the guest's energy on the faces less that in its lowest form at the boundary (Rice and Wang's measure), so a positive one strengthens it and a negative one embrittles it. This is ideal brittle parting, with no plasticity, and it matters only as far as the guest gathers there. r²SCAN relaxed 5 of the potential's forms on the faces. Some places that would also draw an added Ir atom out of the perfect crystal aren't counted for an added guest.", "lab_check": "This sort passed its lab check, of the sign of a guest's effect on cohesion in metals. Most of those measurements are loose, and the size of the change is unchecked.", "doubts": ["Some of these results are doubtful; see the notes after them."], "with_the_guest_in_its_lowest_form_on_or_just_under_either_face": {"form": "added, 1.3 Å beyond the outermost plane of a face", "r²SCAN": {"guest_to_neighbours_A": {"Ir": [2.31, 2.31, 2.32]}, "largest_move_of_the_host_A": 0.1, "guest_Bader_charge_e": -0.32, "change_in_work_function_eV": 0.07, "segregation_energy_eV": -5.59}, "change_in_work_of_separation_eV_per_guest": {"r²SCAN": -3.58, "PBEsol": -3.46, "RPBE": -3.37}, "at_this_coverage": {"r²SCAN": {"J_m2": -0.69, "percent_of_the_clean_work": -13.7}}, "agreement": "The methods agree on the sign. In r²SCAN, PBEsol and RPBE it lowers the work of separation of the boundary. They span 0.21 eV, or 6% of the largest."}, "with_the_guest_left_where_that_cut_finds_it": {"form": "1.4 Å beyond the outermost plane of a face, with one Ir site left empty on the other face", "r²SCAN": {"site_without_the_guest": {"neighbours": "6 Ir at a mean 2.63 Å"}, "guest_to_neighbours_A": {"Ir": [2.18, 2.28]}, "largest_move_of_the_host_A": 0.08, "guest_Bader_charge_e": -0.29, "change_in_work_function_eV": 0.11, "segregation_energy_eV": -4.8}, "change_in_work_of_separation_eV_per_guest": {"r²SCAN": -2.8, "PBEsol": -2.65, "RPBE": -2.7}, "at_this_coverage": {"r²SCAN": {"J_m2": -0.54, "percent_of_the_clean_work": -10.7}}, "agreement": "The methods agree on the sign. In r²SCAN, PBEsol and RPBE it lowers the work of this parting, which isn't the easiest. They span 0.15 eV, or 5% of the largest."}, "notes_on_the_results": {"doubts": ["So its faces are metastable, and the value of a guest that disturbs them is unsure by up to about 0.5 eV."]}}, "structure": {"about": "The lowest form at the boundary, relaxed in r²SCAN, in Å, from the guest outwards. The boundary is normal to z.", "cell": [[9.612, 4.299, 0.0], [0.0, 8.598, 0.0], [0.0, 0.0, 26.601]], "atoms": "S 0.00 0.00 0.00; Ir 0.00 -1.09 1.93; Ir 0.00 2.00 0.95; Ir 1.92 0.77 -1.03; Ir -1.92 0.77 -1.03; Ir 0.00 -0.05 -2.83; Ir 0.00 2.55 -1.95; Ir -1.91 -1.81 -1.89; Ir 1.91 -1.81 -1.89; Ir -1.94 0.75 2.73; Ir 1.94 0.75 2.73; Ir -1.96 -2.76 0.87; Ir 1.96 -2.76 0.87; Ir 0.00 -3.50 -1.05; Ir -1.94 3.39 -0.36; Ir 1.94 3.39 -0.36; Ir -3.83 -0.98 -0.35; Ir 3.84 -0.98 -0.35; Ir -3.86 1.57 0.86; Ir 3.86 1.57 0.86; Ir -1.97 3.30 2.08; Ir 1.98 3.31 2.08; Ir 0.00 2.48 3.64; Ir -1.93 1.66 -3.64; Ir 1.93 1.66 -3.64; Ir 0.00 -2.63 -3.59; Ir 0.00 -0.11 4.46; Ir 1.92 -1.84 3.60; Ir -1.92 -1.84 3.60; Ir -3.85 -1.00 2.06; Ir 3.85 -1.00 2.06; Ir 0.00 -3.56 2.72; Ir -3.83 -0.04 -2.81; Ir 3.83 -0.04 -2.81; Ir -1.92 -0.92 -4.49; Ir 1.92 -0.92 -4.49; Ir -3.83 2.51 -1.92; Ir 3.83 2.51 -1.92; Ir -3.86 -3.51 -1.02; Ir 0.00 0.80 -5.39; Ir 1.92 4.27 -2.83; Ir -1.92 -4.33 -2.83; Ir 0.00 3.38 -4.51; Ir -3.85 2.49 3.66; Ir 3.85 2.49 3.66; Ir 1.92 1.61 5.33; Ir -1.91 1.61 5.33; Ir -3.86 -3.54 2.73; Ir -3.85 -2.64 -3.64; Ir -3.84 -0.08 4.53; Ir 3.84 -0.08 4.53; Ir 0.00 -2.68 5.33; Ir 0.00 -1.79 -6.18; Ir 3.86 5.09 -1.02; Ir 1.93 4.21 4.54; Ir -1.92 -0.96 6.20; Ir 1.92 -0.96 6.20; Ir -1.92 -4.38 4.54; Ir -3.86 0.81 -5.39; Ir 3.86 0.81 -5.39; Ir -1.92 -3.50 -5.41; Ir 3.85 3.39 -4.50; Ir 3.87 5.06 2.73; Ir -1.92 2.51 -6.19; Ir 1.92 2.51 -6.19; Ir 0.00 3.34 6.21; Ir -3.84 -2.68 5.34; Ir 0.00 0.75 7.08; Ir -1.93 -0.08 -7.09; Ir 1.93 -0.08 -7.09; Ir -3.84 -1.79 -6.19; Ir 3.84 -1.79 -6.19; Ir 1.92 5.10 -5.41; Ir -3.84 -5.21 -4.50; Ir 3.85 5.96 -3.64; Ir 3.85 3.34 6.22; Ir 0.00 -1.83 7.89; Ir 0.00 1.64 -7.95; Ir -3.85 0.76 7.11; Ir 3.85 0.76 7.11; Ir -1.92 -3.54 7.12; Ir 0.00 4.22 -7.09; Ir -1.92 2.46 7.89; Ir 1.92 2.46 7.89; Ir -1.92 -2.65 -7.96; Ir 1.92 -2.65 -7.96; Ir 0.00 -0.96 -8.78; Ir 3.84 5.92 5.34; Ir 1.92 5.06 7.11; Ir -3.84 -1.83 7.89; Ir 3.84 -1.83 7.89; Ir -3.84 1.64 -7.96; Ir 3.84 1.64 -7.96; Ir -1.92 -0.12 8.79; Ir 1.92 -0.12 8.79; Ir -3.85 -5.25 6.22; Ir 3.84 4.22 -7.09; Ir -3.84 -4.38 -7.09; Ir -1.92 3.34 -8.77; Ir 1.92 3.34 -8.77; Ir -3.85 -0.95 -8.77; Ir 3.85 -0.95 -8.77; Ir 0.00 4.18 8.80; Ir 0.00 1.61 9.66; Ir 1.92 0.78 -9.66; Ir -1.92 0.78 -9.66; Ir -1.92 -2.69 9.67; Ir 1.92 -2.69 9.67; Ir 0.00 -3.52 -9.67; Ir 3.84 4.18 8.80; Ir 0.00 -0.99 10.48; Ir -3.85 1.61 9.67; Ir 3.85 1.61 9.67; Ir -3.84 -4.41 8.80; Ir 0.00 2.50 -10.58; Ir -1.92 -1.80 -10.58; Ir 1.92 -1.80 -10.58; Ir -3.84 -3.51 -9.67; Ir -1.92 3.31 10.48; Ir 1.92 3.31 10.48; Ir -3.84 -0.99 10.48; Ir 3.85 -0.99 10.48; Ir 0.00 -0.04 -11.24; Ir -3.84 2.50 -10.58; Ir 3.85 2.50 -10.58; Ir 1.92 0.75 11.37; Ir -1.92 0.76 11.37; Ir 3.85 5.08 -9.67; Ir -3.84 -0.04 -11.24; Ir 3.85 -0.04 -11.24; Ir 0.00 -3.54 11.37; Ir 1.92 4.26 -11.24; Ir -1.92 -4.34 -11.24; Ir -3.84 -3.54 11.38; Ir 0.00 2.48 12.29; Ir -1.92 -1.82 12.29; Ir 1.92 -1.82 12.29; Ir -1.92 1.69 -12.44; Ir 1.92 1.69 -12.44; Ir 0.00 -2.61 -12.44; Ir 0.00 -0.07 12.95; Ir 3.85 5.06 11.38; Ir -3.84 2.48 12.29; Ir 3.85 2.48 12.29; Ir -3.84 -2.61 -12.44; Ir -3.84 -0.07 12.95; Ir 3.85 -0.07 12.95; Ir 1.92 4.23 12.95; Ir -1.92 -4.37 12.95; Ir 3.85 5.99 -12.44"}, "run_times": ["relaxations with the learned potential PET-MAD, which propose the guest's sites, 3 runs (108 to 150 atoms): 92 to 357 s each on 16 vCPUs (AMD EPYC).", "r²SCAN relaxation, 4 runs (108 to 109 atoms): 135 to 284 s each on 8 vCPUs (AMD EPYC).", "r²SCAN single point, with a search for lower electronic states, in the DFT code, 2 runs (108 to 150 atoms): 302 to 1,207 s each on 16 vCPUs (AMD EPYC).", "r²SCAN single point, with a search for lower electronic states, in the DFT code, 3 runs (108 to 151 atoms): 52 to 130 s each on one H100.", "PBEsol stresses of the perfect crystal, for its lattice, in the DFT code (1 atoms): 5 s on 16 vCPUs (AMD EPYC).", "PBEsol single point, with a search for lower electronic states, in the DFT code, 2 runs (108 atoms): 139 to 240 s each on 8 vCPUs (AMD EPYC).", "RPBE stresses of the perfect crystal, for its lattice, in the DFT code (1 atoms): 5 s on 16 vCPUs (AMD EPYC).", "RPBE single point, with a search for lower electronic states, in the DFT code, 2 runs (108 atoms): 145 to 187 s each on 8 vCPUs (AMD EPYC).", "r²SCAN relaxation, 5 runs (150 to 151 atoms): 18 to 21 s each on one H200.", "r²SCAN relaxation, 10 runs (150 to 151 atoms): 299 to 515 s each on 16 vCPUs (AMD EPYC, Intel Xeon).", "r²SCAN single point, with a search for lower electronic states, in the DFT code, 8 runs (150 to 151 atoms): 65 to 119 s each on one H200.", "PBEsol single point, with a search for lower electronic states, in the DFT code, 3 runs (150 to 151 atoms): 23 to 35 s each on one H200.", "PBEsol single point, with a search for lower electronic states, in the DFT code, 2 runs (150 atoms): 548 to 561 s each on 16 vCPUs (AMD EPYC).", "RPBE single point, with a search for lower electronic states, in the DFT code, 2 runs (150 atoms): 25 to 36 s each on one H200.", "RPBE single point, with a search for lower electronic states, in the DFT code, 2 runs (150 atoms): 440 to 690 s each on 16 vCPUs (AMD EPYC).", "r²SCAN relaxation, 6 runs (150 atoms): 22 to 48 s each on one H100.", "RPBE single point, with a search for lower electronic states, in the DFT code (151 atoms): 37 s on one H100."]}